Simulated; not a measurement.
{"reaction": "NiCl2 + HBr → NiHBrCl2", "what": "Oxidative addition in the gas: the metal inserts into the Br–H bond of HBr.", "about": "One reaction of two uncharged molecules in the gas. The first is a precursor for atomic layer or chemical vapour deposition, a fragment of one or the product of its earlier exchanges, and the other a co-reactant, etchant, by-product or radical that it may meet. Such reactions run where doses overlap, and are only analogues of those on a surface. The reaction was listed by rule, so the same pair may react faster in another way, and its molecules may never have been made. Each is taken as a monomer, though some, such as BH3 and many of Al's, dimerise. Formulas show which atoms are joined, and no multiple bonds.", "method": {"program": "PySCF 2.15.1, in Gaussian basis sets with density fitting. Elements beyond Kr have scalar-relativistic core potentials, and lighter ones no relativity.", "search": "The learned potential OrbMol-v2 searched each molecule's shapes, conformers and spins. It sought the path from random guesses with the bonds half made, and by drawing the free molecules together, and followed each saddle down on both sides. Isomers of one complex are taken to interconvert freely.", "structures": "The lowest few forms of each molecule and the lowest path's saddles were relaxed in ωB97X-D3(BJ), in def2-TZVP with def2-SVP on C and H. So were that path's intermediates, and the reactants' complex and the deepest one where the potential binds them by over 34 kJ/mol, in one whole spin. That functional also gave the harmonic vibrations (by finite differences), the dipoles, the Mayer bond orders and the Hirshfeld charges, whose free atoms are spherical, spin-restricted Hartree–Fock ones.", "energies": "Single points on those structures in def2-TZVPD, with no counterpoise correction. ωB97M-V is the main method, and each molecule has the spin that is lowest in it. Open shells are unrestricted, and so is a singlet saddle, pair's complex or molecule with a partly filled d shell, where ωB97X-D3(BJ) finds that lower. Those states were tested for stability only in that functional, from which the others start. The d⁰ molecules of Cr, Ru and Os were tested too, unless a doubt says otherwise, but are taken as open shells only where all four functionals prefer that by 8 kJ/mol or more, since exact exchange favours it. Other singlet molecules are restricted and untested. r²SCAN has no exact exchange, and usually puts barriers too low. Spin–orbit coupling is left out, but for the levels of free O, OH and halogen atoms, which are from separate first-order PBE0 runs in our DFT code.", "thermal_terms": "Ideal gases at 1 bar, of rigid rotors with unscaled harmonic vibrations, each in one conformer. The entropy of modes under about 100 cm⁻¹ is damped by Grimme's formula. All the methods share these terms."}, "known_errors": ["Against measurements on small molecules, ωB97M-V missed three of our five marks. Its reaction enthalpies are off by 7 kJ/mol on average (8%) in 27 cases with no transition metal, which passed, and by 20 (24%) in 14 with one, which missed. Its 16 rates of abstraction are off threefold on average, which passed. Its 12 other rates are off twentyfold, and their changes between like cases by 106%, which missed. The worst are its only two of transition metals: Ti(NMe2)4 with NH3 is ten million times too slow, for no known reason, and Fe(CO)4 with H2, which changes spin, 20,000 times too fast. Its 20 activation energies are off by 7 kJ/mol (42%), which missed. In that order CCSD(T), which lacks that Ti case, is off by 6%, 16%, elevenfold, eightfold and 21%. Four more cases have no calculated rate. Nearly all the rates are of silanes and germanes, and none is of Mo, W, Ru, Rh or Ir, nor of an exchange between centres, a silylation, an addition to an oxo or a transfer of O.", "In 47 random cases with a rate, most of them small, a separate search from other random starts gave one over ten times higher in 1 (2%), by 300,000 times, and over ten times lower in 2.", "DFT refines only the potential's lowest saddle for a stage, unless that fails. "], "molecules": {"NiCl2": {"spin": "triplet", "charges_e": ["Ni +0.41"], "dipole_D": 0.01, "symmetry_number": 2}, "HBr": {"spin": "singlet", "reacting_bonds": ["Br–H 1.42 Å, order 0.99"], "charges_e": ["Br -0.10"], "dipole_D": 0.95, "symmetry_number": 1}, "NiHBrCl2": {"spin": "singlet", "other_spins_over_it_kJ_mol": {"triplet": {"ωB97M-V": 1.0, "PW6B95-D3(BJ)": 0.9, "PBE0-D3(BJ)": 1.1, "r²SCAN-D4": -0.3}}, "reacting_bonds": ["Ni–Br 2.46 Å, order 0.45", "Ni–H 1.42 Å, order 0.77"], "charges_e": ["Ni +0.21"], "dipole_D": 0.53, "symmetry_number": 1}}, "the_parted_bond_in_the_product": "Br–H 3.87 Å, order 0.03", "reaction_enthalpy_at_298_K_kJ_mol": {"ωB97M-V": 181.3, "PW6B95-D3(BJ)": 165.7, "PBE0-D3(BJ)": 163.3, "r²SCAN-D4": 129.3, "range": "52.0 kJ/mol, 33% of their mean size", "signs": "agree"}, "of_which_zero_point_kJ_mol": 2.9, "reaction_entropy_at_298_K_J_mol_K": -121.2, "ωB97M-V_reaction_free_energy_at_1_bar_kJ_mol": {"100 °C": 226.6, "200 °C": 238.7, "300 °C": 250.8, "400 °C": 262.7}, "paths": [{"whole_spin": "singlet", "tries": 240, "path": "None was found, which doesn't show that the reaction is slow."}, {"whole_spin": "triplet", "tries": 216, "path": "The lowest found, which DFT didn't confirm whole, so it has no rate. A lower one may exist.", "another_search": "Those tries were in two searches, of which the other found no path.", "stages": [{"no_saddle_in_DFT": "The potential has one between the reactants' complex and the product. DFT converged one from it, but its descents didn't reach those minima.", "electronic_energy_of_the_potentials_saddle_over_the_free_reactants_kJ_mol": {"ωB97M-V": 224.6, "PW6B95-D3(BJ)": 219.0, "PBE0-D3(BJ)": 216.0, "r²SCAN-D4": 180.1, "range": "44.5 kJ/mol, 21% of their mean size", "signs": "agree"}}], "lowest_complexes_found": [{"what": "the reactants' complex", "enthalpy_over_the_free_reactants_at_298_K_kJ_mol": {"ωB97M-V": -38.3, "PW6B95-D3(BJ)": -37.0, "PBE0-D3(BJ)": -40.3, "r²SCAN-D4": -38.3, "range": "3.3 kJ/mol, 9% of their mean size", "signs": "agree"}, "entropy_at_298_K_J_mol_K": -103.8, "parting": ["Br–H 1.43 Å, order 0.95"], "forming": ["Ni–Br 2.53 Å, order 0.42", "Ni–H 2.95 Å, order 0.00"], "charge_on_the_first_reactants_atoms_e": -0.25, "spin_on_them": 1.93}]}], "doubts": ["Some of these results are doubtful; see the notes after them."], "notes_on_the_results": {"doubts": ["NiHBrCl2 mixes spins (⟨S²⟩ is 1.05 in ωB97M-V, for 0), so one determinant describes it poorly, and nothing was projected out.", "In ωB97X-D3(BJ) NiHBrCl2 has a triplet form at least 218 kJ/mol lower, in which a new Br–H bond has formed and a ligand has left the Ni, so it may not last."]}, "run_times": ["search over shapes, conformers and spins, with the learned potential OrbMol-v2, 3 runs (2 to 5 atoms): 12 to 29 s each on 4 vCPUs (AMD EPYC, Intel Xeon).", "ωB97X-D3(BJ) relaxations and vibrations, and single points in four functionals, in PySCF, 2 runs (3 to 5 atoms): 596 to 5,456 s each on 16 vCPUs (AMD EPYC).", "ωB97X-D3(BJ) relaxations and vibrations, and single points in four functionals, in PySCF (2 atoms): 10 s on 4 vCPUs (AMD EPYC).", "search for a reaction's path, with the learned potential OrbMol-v2, 4 runs (5 atoms): 95 to 207 s each on 16 vCPUs (AMD EPYC, Intel Xeon).", "ωB97X-D3(BJ) relaxation of a complex, its vibrations, and single points in four functionals, in PySCF, 2 runs (5 atoms): 635 to 1,162 s each on 8 vCPUs (AMD EPYC).", "ωB97X-D3(BJ) saddle search and vibrations, and single points in four functionals, in PySCF (5 atoms): 1,305 s on 8 vCPUs (AMD EPYC)."]}